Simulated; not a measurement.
{"formula": "Ba3YPd2O9", "space_group": "P6_3/mmc", "property": "magnetic ground state among collinear orders", "method": {"name": "r²SCAN", "program": "dft", "known_error": "On oxides and halides that come out as metals without a U in our tests, it told rightly whether a magnet has a net moment or is an antiferromagnet in 25 of 44, and gave moments to 32 of 38 that have no magnetic order. Its competing phases and elements may have used one too. Put on one zero, their energies agreed within 0.13 meV per atom in nine of ten, but about one magnetic run in fifty ended in another state."}, "notes": ["The moments are spins alone, and a site's is that within a sphere whose radius is about 0.4 of its atom's shortest bond.", "A label such as O1 counts that element's sites, in the structure's order.", "Without a U, r²SCAN can turn an insulating oxide or halide with moments into a metal.", "r²SCAN can give a metal moments that are too large, or that the real one lacks, and can choose the wrong order."], "caution": "Some of these results are doubtful; see the notes after them.", "structure": {"cell": {"a": 5.876, "c": 14.743}, "sites": [["Ba", "2b", 0, 0, 0.25], ["Ba", "4f", "1/3", "2/3", 0.0914], ["Y", "2a", 0, 0, 0], ["Pd", "4f", "1/3", "2/3", 0.6598], ["O", "6h", 0.5166, 0.0332, 0.25], ["O", "12k", 0.1747, 0.3494, 0.5859]], "relaxed_in": "r²SCAN", "starting_structure": "a guess, made by putting other elements into another crystal's structure, and relaxing or resizing it with learned potentials"}, "values": {"magnetic_order": "ferromagnetic", "kind_of_order_is_decided_in_this_method": false, "net_moment_μB_per_formula_unit": 1.0, "magnetisation_T": 0.053, "site_moments_μB": {"Pd": 0.16, "O1": 0.06, "O2": 0.07}, "spin_polarisation_at_fermi_level_percent": -80, "whole_band_gap_of_the_insulating_spin_eV": 2.3, "list_of_orders": [{"order": "parallel spins", "energy_meV_per_magnetic_atom": 0}, {"order": "no moments", "energy_meV_per_magnetic_atom": 8.8}]}, "ground_state": {"method": "r²SCAN", "program": "dft", "energy_above_hull_meV_per_atom": 1}, "notes_on_the_results": {"notes": ["By their coarse meshes of k-points, the list's energies can be several meV off.", "The polarisation is averaged over about 0.1 eV, and is negative since it favours the minority spin.", "The magnetic order is undecided, since a rougher run with opposed spins, which are slight within the atomic spheres, ended near or below parallel spins and wasn't followed up. The values are for the lowest of the other states.", "No state is clearly lower than this one, of those found from 15 collinear starts. The list's distances and energies, per Pd, are from rougher runs with fewer k-points, on the structure relaxed from parallel spins. With the full k-points, and relaxed only where that promised a gain, the best other state lies 7.1 meV per Pd higher. One rougher run, whose opposed spins are slight within the atomic spheres, ended 2.6 meV per Pd above parallel spins, and isn't counted among the other states. So their lead may be smaller.", "The Pd ions lie on a symmetry axis and, by a rough count from the net moment, may have their d level partly filled. Uniform strains that split it led to no clearly lower state, but no run started from a Jahn–Teller distortion that alternates from ion to ion. So r²SCAN could have missed a gap that needs such a distortion, or an order of the orbitals or charges.", "The ground state's Fermi level lies about 0.2 eV below a gap of about 2.0 eV, with 2 holes between them for every 30 atoms. It is a half-metal, with its gap in the majority spin. The polarisation's average reaches an edge of that gap, so the polarisation isn't a half-metal's 100% in the other spin, and the crystal may only be near one."]}}